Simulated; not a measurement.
{"formula": "Na8VP4", "space_group": "Fd-3m", "property": "Bader charges", "method": {"name": "r²SCAN, with Bader's analysis of the density", "program": "our DFT code", "known_error": "In our tests on over 100 crystals, our DFT code's and VASP's mean charges of an element differed by 0.01 e in the median, and by about 0.3 e at most, in perchlorates, where our DFT code's match a calculation with all the electrons."}, "notes": ["A Bader charge is not an oxidation state: in a salt it's usually smaller, and in an alloy it also counts how the atoms share the space.", "Our own script averages the atoms' charges, and gives any maximum of the density on a bond between two like atoms of a non-metal or metalloid to those atoms.", "Electrons between the atoms, as in an electride, count as an atom's unless the density has a maximum there.", "The remaining notes are on the crystal's structure and ground state.", "r²SCAN can give a metal moments that are too large, or that the real one lacks, and can choose the wrong order."], "caution": "The crystal's structure or ground state is in some doubt; see the notes after the results.", "structure": {"origin_choice": 2, "cell": {"a": 13.319}, "sites": [["Na", "16c", 0, 0, 0], ["Na", "48f", 0.4044, 0.125, 0.125], ["V", "8a", 0.125, 0.125, 0.125], ["P", "32e", 0.2273, 0.2273, 0.2273]], "relaxed_in": "r²SCAN", "starting_structure": "a guess, made by putting other elements into another crystal's structure, and relaxing or resizing it with learned potentials"}, "values": {"mean_charges_e": {"Na": 0.8, "V": 1.18, "P": -1.89}, "mean_basin_volumes_Å3": {"Na": 10.9, "V": 11.6, "P": 48.7}}, "ground_state": {"method": "r²SCAN", "program": "our DFT code", "energy_above_hull_meV_per_atom": 0, "magnetic_order": "ferromagnetic"}, "notes_on_the_results": {"notes": ["The remaining notes are on the crystal's structure and ground state.", "The ground state's bands, in r²SCAN, touch or overlap only slightly, and that functional can close a real gap."]}, "run_times": {"this_property": ["Our DFT code, r²SCAN single point with Bader charges (26 atoms, 6×6×6 k-mesh, spin-polarised): 63 s on 16 vCPUs (AMD EPYC)."]}}